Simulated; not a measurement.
{"title": "Electromigration through the bulk of RhSi: activation energies and diffusion coefficients", "crystal": {"formula": "RhSi", "structure": "MnP type", "space group": "Pnma (62)", "r²SCAN conventional cell's edges in Å, and its angles": [5.544, 3.09, 6.379, 90.0, 90.0, 90.0]}, "method": "Plane-wave PAW DFT in our DFT code, in a periodic cell of 96 sites, at the perfect crystal's lattice at 0 K, with no spin–orbit coupling or zero-point energy. The learned potential PET-MAD proposed the starting structures, and gives none of the values. Structures and vibrations are r²SCAN's, without spin, with 0.25 eV of Gaussian smearing and k-points about 0.22 Å⁻¹ apart. Energies are single points on an interpolated mesh that is three times as fine, extrapolated from 0.15 eV of smearing to none, each with a search for lower electronic and magnetic states at 0.34 Å⁻¹. PBEsol and RPBE take those structures, scaled to their own volumes of the crystal. The smooth cutoff's middle is 450 eV in r²SCAN and 360 eV in the others. Each energy is corrected to zero pressure, by r²SCAN's stress and bulk modulus. Saddles are from climbing-image elastic bands, and each carrier counts only the lowest routes that were found.", "lab_check": "This method missed its lab check. The main method differed from the measured values of 12 energies of vacancies' formation and migration by 12% on average; 5 elements' activation energies of self-diffusion by 3% on average; 5 elements' diffusion coefficients at high temperatures by a factor of 6.9 on average (all too low); 7 tracers' activation energies in compounds by 27% on average (5 too high); and 4 tracers' diffusion coefficients in compounds by a factor of 110 on average (all too low). Those are in Al, Co, Cu, Mo, MoSi2, Ni2Si, Ni3Al, NiAl, TiAl and W, and we found no firm value for Ru, Rh or Ir. Only the compounds' tracers were outside our limits. Compounds were taken as exactly stoichiometric, though a slight excess of one element can move their energies by more than these misses.", "our_tests": "In r²SCAN, in five or six crystals of high symmetry, cells of over twice the size moved 24 single defects' formation energies by 2% on average (0.13 eV at most), and 10 vacancies' barriers by 2% (0.08 eV). One of those cells' 9 searches for an interstitial missed its lowest form, by 0.2 eV. Denser k-points moved such energies by under 1% on average, and prefactors by up to threefold. A second search, on another potential, repeated 20 of 20 defects' barriers, and VASP's single points differed on 13 by under 1% on average (0.04 eV at most). A search can still miss a lower form or route. ", "about": "A current moves atoms by biasing their diffusion, and this gives that diffusion through the bulk, from the listed carriers alone. Their walks' count of parallel paths can be threefold off. A narrow line's surfaces and boundaries are usually faster. An activation energy is the slope of an Arrhenius plot at 300 °C, and includes the carrier's formation. An element's D is its drift speed under a unit force on its atoms, times kT. It counts only net transport. Cycles that swap like atoms add nothing to it, so a tracer can diffuse many times faster, with a lower activation energy. The faster element's drift first changes the composition, while a void needs whole formula units to leave, whose D is that with the composition kept. The divacancy has one vacancy of each element, and an antisite's vacancy is on the sites that the antisite has joined. Defects are dilute and in equilibrium, which a real film may be far from at 400 °C or less. All methods take their entropies from r²SCAN's classical harmonic vibrations, with any under 1.0 THz raised to that, and with an even thermal expansion to first order. Electrons' and spins' entropies are left out. A compound's formation energies are effective ones: the slope of the Arrhenius plot of a defect's number at 300 °C, at a fixed composition, which is about zero for the defect that holds an excess. An excess of either element is held in solution, though a real crystal may shed it as another phase. The temperatures stand for a working chip, an accelerated test and the hottest step in making its wiring, at zero pressure. The current's force isn't calculated here.", "by composition": {"stoichiometric": {"along a": {"each carrier's activation energy at its limiting saddle, eV": {"Rh vacancy": {"r²SCAN": 4.82, "PBEsol": 4.89, "RPBE": 4.34}, "Si vacancy": {"r²SCAN": 3.83, "PBEsol": 3.97, "RPBE": 3.53}, "Rh antisite with a vacancy": {"r²SCAN": 6.38, "PBEsol": 6.36, "RPBE": 5.91}, "Si antisite with a vacancy": {"r²SCAN": 7.41, "PBEsol": 7.58, "RPBE": 6.72}, "divacancy": {"r²SCAN": 4.99, "PBEsol": 5.05, "RPBE": 4.51}, "Rh interstitial": {"r²SCAN": 5.3, "PBEsol": 5.13, "RPBE": 4.83}, "Si interstitial": {"r²SCAN": 4.37, "PBEsol": 4.53, "RPBE": 4.05}}, "Rh": {"set mainly, in r²SCAN at 300 °C, by the": "Rh vacancy", "activation energy, eV": {"r²SCAN": 4.83, "PBEsol": 5.06, "RPBE": 4.35, "spread": "0.72 eV, or 15% of their mean size"}, "r²SCAN prefactor, cm²/s": 2.0, "r²SCAN activation volume, in atoms' volumes": 0.98, "log10 of D, in cm²/s": {"100 °C": {"r²SCAN": -64.9, "PBEsol": -65.7, "RPBE": -58.4, "spread": 7.3}, "300 °C": {"r²SCAN": -42.2, "PBEsol": -42.2, "RPBE": -38.0, "spread": 4.2}, "400 °C": {"r²SCAN": -35.9, "PBEsol": -35.6, "RPBE": -32.3, "spread": 3.6}}}, "Si": {"set mainly, in r²SCAN at 300 °C, by the": "Si vacancy", "activation energy, eV": {"r²SCAN": 3.83, "PBEsol": 3.97, "RPBE": 3.53, "spread": "0.44 eV, or 12% of their mean size"}, "r²SCAN prefactor, cm²/s": 0.3, "r²SCAN activation volume, in atoms' volumes": 1.03, "log10 of D, in cm²/s": {"100 °C": {"r²SCAN": -52.3, "PBEsol": -54.2, "RPBE": -48.2, "spread": 6.0}, "300 °C": {"r²SCAN": -34.2, "PBEsol": -35.5, "RPBE": -31.6, "spread": 3.9}, "400 °C": {"r²SCAN": -29.2, "PBEsol": -30.3, "RPBE": -27.0, "spread": 3.3}}}, "whole formula units": {"set mainly, in r²SCAN at 300 °C, by the": "Rh vacancy", "activation energy, eV": {"r²SCAN": 4.83, "PBEsol": 5.06, "RPBE": 4.35, "spread": "0.72 eV, or 15% of their mean size"}, "r²SCAN prefactor, cm²/s": 4.0, "r²SCAN activation volume, in atoms' volumes": 0.98, "log10 of D, in cm²/s": {"100 °C": {"r²SCAN": -64.6, "PBEsol": -65.4, "RPBE": -58.1, "spread": 7.3}, "300 °C": {"r²SCAN": -41.9, "PBEsol": -41.9, "RPBE": -37.7, "spread": 4.2}, "400 °C": {"r²SCAN": -35.6, "PBEsol": -35.3, "RPBE": -32.0, "spread": 3.6}}}}, "along b": {"each carrier's activation energy at its limiting saddle, eV": {"Rh vacancy": {"r²SCAN": 4.98, "PBEsol": 5.03, "RPBE": 4.48}, "Si vacancy": {"r²SCAN": 3.05, "PBEsol": 3.14, "RPBE": 2.79}, "Rh antisite with a vacancy": {"r²SCAN": 5.67, "PBEsol": 5.64, "RPBE": 5.25}, "Si antisite with a vacancy": {"r²SCAN": 7.28, "PBEsol": 7.43, "RPBE": 6.55}, "divacancy": {"r²SCAN": 4.96, "PBEsol": 5.03, "RPBE": 4.46}, "Rh interstitial": {"r²SCAN": 4.21, "PBEsol": 4.03, "RPBE": 3.88}, "Si interstitial": {"r²SCAN": 3.41, "PBEsol": 3.46, "RPBE": 3.14}}, "Rh": {"set mainly, in r²SCAN at 300 °C, by the": "Rh interstitial", "activation energy, eV": {"r²SCAN": 4.21, "PBEsol": 4.03, "RPBE": 3.88, "spread": "0.33 eV, or 8% of their mean size"}, "r²SCAN prefactor, cm²/s": 2.0, "r²SCAN activation volume, in atoms' volumes": 0.34, "log10 of D, in cm²/s": {"100 °C": {"r²SCAN": -56.4, "PBEsol": -54.1, "RPBE": -52.0, "spread": 4.4}, "300 °C": {"r²SCAN": -36.6, "PBEsol": -35.1, "RPBE": -33.7, "spread": 2.9}, "400 °C": {"r²SCAN": -31.1, "PBEsol": -29.8, "RPBE": -28.6, "spread": 2.5}}}, "Si": {"set mainly, in r²SCAN at 300 °C, by the": "Si vacancy", "activation energy, eV": {"r²SCAN": 3.05, "PBEsol": 3.14, "RPBE": 2.79, "spread": "0.35 eV, or 12% of their mean size"}, "r²SCAN prefactor, cm²/s": 0.04, "r²SCAN activation volume, in atoms' volumes": 0.85, "log10 of D, in cm²/s": {"100 °C": {"r²SCAN": -42.6, "PBEsol": -43.8, "RPBE": -39.0, "spread": 4.8}, "300 °C": {"r²SCAN": -28.2, "PBEsol": -29.0, "RPBE": -25.9, "spread": 3.1}, "400 °C": {"r²SCAN": -24.2, "PBEsol": -24.9, "RPBE": -22.2, "spread": 2.7}}}, "whole formula units": {"set mainly, in r²SCAN at 300 °C, by the": "Rh interstitial", "activation energy, eV": {"r²SCAN": 4.21, "PBEsol": 4.03, "RPBE": 3.88, "spread": "0.33 eV, or 8% of their mean size"}, "r²SCAN prefactor, cm²/s": 5.0, "r²SCAN activation volume, in atoms' volumes": 0.34, "log10 of D, in cm²/s": {"100 °C": {"r²SCAN": -56.1, "PBEsol": -53.8, "RPBE": -51.7, "spread": 4.4}, "300 °C": {"r²SCAN": -36.3, "PBEsol": -34.8, "RPBE": -33.4, "spread": 2.9}, "400 °C": {"r²SCAN": -30.8, "PBEsol": -29.5, "RPBE": -28.3, "spread": 2.5}}}}, "along c": {"each carrier's activation energy at its limiting saddle, eV": {"Rh vacancy": {"r²SCAN": 5.54, "PBEsol": 5.53, "RPBE": 5.0}, "Si vacancy": {"r²SCAN": 3.83, "PBEsol": 3.97, "RPBE": 3.53}, "Rh antisite with a vacancy": {"r²SCAN": 6.38, "PBEsol": 6.36, "RPBE": 5.91}, "Si antisite with a vacancy": {"r²SCAN": 7.41, "PBEsol": 7.58, "RPBE": 6.72}, "divacancy": {"r²SCAN": 5.55, "PBEsol": 5.66, "RPBE": 5.03}, "Rh interstitial": {"r²SCAN": 5.3, "PBEsol": 5.13, "RPBE": 4.83}, "Si interstitial": {"r²SCAN": 3.41, "PBEsol": 3.46, "RPBE": 3.14}}, "Rh": {"set mainly, in r²SCAN at 300 °C, by the": "Rh interstitial", "activation energy, eV": {"r²SCAN": 5.3, "PBEsol": 5.13, "RPBE": 4.83, "spread": "0.48 eV, or 9% of their mean size"}, "r²SCAN prefactor, cm²/s": 700.0, "r²SCAN activation volume, in atoms' volumes": 0.66, "log10 of D, in cm²/s": {"100 °C": {"r²SCAN": -68.8, "PBEsol": -66.4, "RPBE": -62.3, "spread": 6.5}, "300 °C": {"r²SCAN": -43.8, "PBEsol": -42.2, "RPBE": -39.6, "spread": 4.2}, "400 °C": {"r²SCAN": -36.9, "PBEsol": -35.5, "RPBE": -33.3, "spread": 3.6}}}, "Si": {"set mainly, in r²SCAN at 300 °C, by the": "Si interstitial", "activation energy, eV": {"r²SCAN": 3.41, "PBEsol": 3.46, "RPBE": 3.14, "spread": "0.32 eV, or 9% of their mean size"}, "r²SCAN prefactor, cm²/s": 1.0, "r²SCAN activation volume, in atoms' volumes": 0.18, "log10 of D, in cm²/s": {"100 °C": {"r²SCAN": -46.0, "PBEsol": -46.7, "RPBE": -42.4, "spread": 4.3}, "300 °C": {"r²SCAN": -29.9, "PBEsol": -30.4, "RPBE": -27.6, "spread": 2.8}, "400 °C": {"r²SCAN": -25.5, "PBEsol": -25.9, "RPBE": -23.5, "spread": 2.4}}}, "whole formula units": {"set mainly, in r²SCAN at 300 °C, by the": "Rh interstitial", "activation energy, eV": {"r²SCAN": 5.3, "PBEsol": 5.13, "RPBE": 4.83, "spread": "0.48 eV, or 9% of their mean size"}, "r²SCAN prefactor, cm²/s": 1000.0, "r²SCAN activation volume, in atoms' volumes": 0.66, "log10 of D, in cm²/s": {"100 °C": {"r²SCAN": -68.5, "PBEsol": -66.1, "RPBE": -62.0, "spread": 6.5}, "300 °C": {"r²SCAN": -43.5, "PBEsol": -41.9, "RPBE": -39.3, "spread": 4.2}, "400 °C": {"r²SCAN": -36.6, "PBEsol": -35.2, "RPBE": -33.0, "spread": 3.6}}}}}, "0.2 at.% more Rh": {"along a": {"each carrier's activation energy at its limiting saddle, eV": {"Rh vacancy": {"r²SCAN": 6.43, "PBEsol": 6.4, "RPBE": 5.84}, "Si vacancy": {"r²SCAN": 2.22, "PBEsol": 2.46, "RPBE": 2.03}, "Rh antisite with a vacancy": {"r²SCAN": 1.54, "PBEsol": 1.82, "RPBE": 1.4}, "Si antisite with a vacancy": {"r²SCAN": 12.25, "PBEsol": 12.13, "RPBE": 11.24}, "divacancy": {"r²SCAN": 4.99, "PBEsol": 5.05, "RPBE": 4.51}, "Rh interstitial": {"r²SCAN": 3.69, "PBEsol": 3.61, "RPBE": 3.32}, "Si interstitial": {"r²SCAN": 5.98, "PBEsol": 6.04, "RPBE": 5.56}}, "Rh": {"set mainly, in r²SCAN at 300 °C, by the": "Rh antisite with a vacancy", "activation energy, eV": {"r²SCAN": 1.51, "PBEsol": 1.8, "RPBE": 1.37, "spread": "0.43 eV, or 28% of their mean size"}, "r²SCAN prefactor, cm²/s": 6e-07, "r²SCAN activation volume, in atoms' volumes": 0.64, "log10 of D, in cm²/s": {"100 °C": {"r²SCAN": -26.6, "PBEsol": -30.4, "RPBE": -24.8, "spread": 5.6}, "300 °C": {"r²SCAN": -19.5, "PBEsol": -21.9, "RPBE": -18.3, "spread": 3.6}, "400 °C": {"r²SCAN": -17.5, "PBEsol": -19.6, "RPBE": -16.5, "spread": 3.1}}}, "Si": {"set mainly, in r²SCAN at 300 °C, by the": "Rh antisite with a vacancy", "activation energy, eV": {"r²SCAN": 1.51, "PBEsol": 1.8, "RPBE": 1.37, "spread": "0.43 eV, or 28% of their mean size"}, "r²SCAN prefactor, cm²/s": 2e-06, "r²SCAN activation volume, in atoms' volumes": 0.64, "log10 of D, in cm²/s": {"100 °C": {"r²SCAN": -26.0, "PBEsol": -29.8, "RPBE": -24.2, "spread": 5.6}, "300 °C": {"r²SCAN": -18.9, "PBEsol": -21.3, "RPBE": -17.7, "spread": 3.6}, "400 °C": {"r²SCAN": -16.9, "PBEsol": -19.0, "RPBE": -15.9, "spread": 3.1}}}, "whole formula units": {"set mainly, in r²SCAN at 300 °C, by the": "Si vacancy", "activation energy, eV": {"r²SCAN": 2.22, "PBEsol": 2.46, "RPBE": 2.03, "spread": "0.43 eV, or 19% of their mean size"}, "r²SCAN prefactor, cm²/s": 0.0003, "r²SCAN activation volume, in atoms' volumes": 0.88, "log10 of D, in cm²/s": {"100 °C": {"r²SCAN": -33.4, "PBEsol": -36.7, "RPBE": -30.9, "spread": 5.8}, "300 °C": {"r²SCAN": -23.0, "PBEsol": -25.1, "RPBE": -21.3, "spread": 3.8}, "400 °C": {"r²SCAN": -20.1, "PBEsol": -21.9, "RPBE": -18.7, "spread": 3.2}}}}, "along b": {"each carrier's activation energy at its limiting saddle, eV": {"Rh vacancy": {"r²SCAN": 6.6, "PBEsol": 6.54, "RPBE": 5.98}, "Si vacancy": {"r²SCAN": 1.43, "PBEsol": 1.63, "RPBE": 1.28}, "Rh antisite with a vacancy": {"r²SCAN": 0.83, "PBEsol": 1.1, "RPBE": 0.74}, "Si antisite with a vacancy": {"r²SCAN": 12.13, "PBEsol": 11.97, "RPBE": 11.06}, "divacancy": {"r²SCAN": 4.96, "PBEsol": 5.03, "RPBE": 4.46}, "Rh interstitial": {"r²SCAN": 2.59, "PBEsol": 2.52, "RPBE": 2.37}, "Si interstitial": {"r²SCAN": 5.02, "PBEsol": 4.97, "RPBE": 4.65}}, "Rh": {"set mainly, in r²SCAN at 300 °C, by the": "Rh antisite with a vacancy", "activation energy, eV": {"r²SCAN": 0.83, "PBEsol": 1.1, "RPBE": 0.74, "spread": "0.36 eV, or 41% of their mean size"}, "r²SCAN prefactor, cm²/s": 7e-08, "r²SCAN activation volume, in atoms' volumes": 0.73, "log10 of D, in cm²/s": {"100 °C": {"r²SCAN": -18.4, "PBEsol": -22.0, "RPBE": -17.1, "spread": 4.9}, "300 °C": {"r²SCAN": -14.5, "PBEsol": -16.8, "RPBE": -13.6, "spread": 3.2}, "400 °C": {"r²SCAN": -13.4, "PBEsol": -15.4, "RPBE": -12.7, "spread": 2.7}}}, "Si": {"set mainly, in r²SCAN at 300 °C, by the": "Rh antisite with a vacancy", "activation energy, eV": {"r²SCAN": 0.83, "PBEsol": 1.11, "RPBE": 0.74, "spread": "0.36 eV, or 41% of their mean size"}, "r²SCAN prefactor, cm²/s": 3e-07, "r²SCAN activation volume, in atoms' volumes": 0.73, "log10 of D, in cm²/s": {"100 °C": {"r²SCAN": -17.8, "PBEsol": -21.4, "RPBE": -16.5, "spread": 4.9}, "300 °C": {"r²SCAN": -13.9, "PBEsol": -16.2, "RPBE": -13.0, "spread": 3.2}, "400 °C": {"r²SCAN": -12.8, "PBEsol": -14.7, "RPBE": -12.0, "spread": 2.7}}}, "whole formula units": {"set mainly, in r²SCAN at 300 °C, by the": "Si vacancy", "activation energy, eV": {"r²SCAN": 1.43, "PBEsol": 1.62, "RPBE": 1.28, "spread": "0.34 eV, or 24% of their mean size"}, "r²SCAN prefactor, cm²/s": 4e-05, "r²SCAN activation volume, in atoms' volumes": 0.7, "log10 of D, in cm²/s": {"100 °C": {"r²SCAN": -23.7, "PBEsol": -26.3, "RPBE": -21.7, "spread": 4.6}, "300 °C": {"r²SCAN": -17.0, "PBEsol": -18.6, "RPBE": -15.6, "spread": 3.0}, "400 °C": {"r²SCAN": -15.1, "PBEsol": -16.5, "RPBE": -14.0, "spread": 2.5}}}}, "along c": {"each carrier's activation energy at its limiting saddle, eV": {"Rh vacancy": {"r²SCAN": 7.15, "PBEsol": 7.04, "RPBE": 6.5}, "Si vacancy": {"r²SCAN": 2.22, "PBEsol": 2.46, "RPBE": 2.03}, "Rh antisite with a vacancy": {"r²SCAN": 1.54, "PBEsol": 1.82, "RPBE": 1.4}, "Si antisite with a vacancy": {"r²SCAN": 12.25, "PBEsol": 12.13, "RPBE": 11.24}, "divacancy": {"r²SCAN": 5.55, "PBEsol": 5.66, "RPBE": 5.03}, "Rh interstitial": {"r²SCAN": 3.69, "PBEsol": 3.61, "RPBE": 3.32}, "Si interstitial": {"r²SCAN": 5.02, "PBEsol": 4.97, "RPBE": 4.65}}, "Rh": {"set mainly, in r²SCAN at 300 °C, by the": "Rh antisite with a vacancy", "activation energy, eV": {"r²SCAN": 1.51, "PBEsol": 1.8, "RPBE": 1.37, "spread": "0.43 eV, or 28% of their mean size"}, "r²SCAN prefactor, cm²/s": 8e-07, "r²SCAN activation volume, in atoms' volumes": 0.64, "log10 of D, in cm²/s": {"100 °C": {"r²SCAN": -26.5, "PBEsol": -30.3, "RPBE": -24.6, "spread": 5.7}, "300 °C": {"r²SCAN": -19.3, "PBEsol": -21.8, "RPBE": -18.2, "spread": 3.6}, "400 °C": {"r²SCAN": -17.4, "PBEsol": -19.5, "RPBE": -16.4, "spread": 3.1}}}, "Si": {"set mainly, in r²SCAN at 300 °C, by the": "Rh antisite with a vacancy", "activation energy, eV": {"r²SCAN": 1.51, "PBEsol": 1.8, "RPBE": 1.37, "spread": "0.43 eV, or 28% of their mean size"}, "r²SCAN prefactor, cm²/s": 3e-06, "r²SCAN activation volume, in atoms' volumes": 0.64, "log10 of D, in cm²/s": {"100 °C": {"r²SCAN": -25.9, "PBEsol": -29.7, "RPBE": -24.0, "spread": 5.7}, "300 °C": {"r²SCAN": -18.7, "PBEsol": -21.2, "RPBE": -17.5, "spread": 3.7}, "400 °C": {"r²SCAN": -16.8, "PBEsol": -18.8, "RPBE": -15.8, "spread": 3.0}}}, "whole formula units": {"set mainly, in r²SCAN at 300 °C, by the": "Si vacancy", "activation energy, eV": {"r²SCAN": 2.22, "PBEsol": 2.46, "RPBE": 2.03, "spread": "0.43 eV, or 19% of their mean size"}, "r²SCAN prefactor, cm²/s": 0.0004, "r²SCAN activation volume, in atoms' volumes": 0.88, "log10 of D, in cm²/s": {"100 °C": {"r²SCAN": -33.3, "PBEsol": -36.6, "RPBE": -30.8, "spread": 5.8}, "300 °C": {"r²SCAN": -22.9, "PBEsol": -25.0, "RPBE": -21.2, "spread": 3.8}, "400 °C": {"r²SCAN": -20.0, "PBEsol": -21.8, "RPBE": -18.6, "spread": 3.2}}}}}, "0.2 at.% more Si": {"along a": {"each carrier's activation energy at its limiting saddle, eV": {"Rh vacancy": {"r²SCAN": 3.33, "PBEsol": 3.39, "RPBE": 3.0}, "Si vacancy": {"r²SCAN": 5.32, "PBEsol": 5.47, "RPBE": 4.87}, "Rh antisite with a vacancy": {"r²SCAN": 10.85, "PBEsol": 10.86, "RPBE": 9.92}, "Si antisite with a vacancy": {"r²SCAN": 2.94, "PBEsol": 3.08, "RPBE": 2.71}, "divacancy": {"r²SCAN": 4.99, "PBEsol": 5.05, "RPBE": 4.51}, "Rh interstitial": {"r²SCAN": 6.8, "PBEsol": 6.63, "RPBE": 6.17}, "Si interstitial": {"r²SCAN": 2.88, "PBEsol": 3.03, "RPBE": 2.72}}, "Rh": {"set mainly, in r²SCAN at 300 °C, by the": "Si antisite with a vacancy", "activation energy, eV": {"r²SCAN": 3.03, "PBEsol": 3.31, "RPBE": 2.94, "spread": "0.37 eV, or 12% of their mean size"}, "r²SCAN prefactor, cm²/s": 7e-05, "r²SCAN activation volume, in atoms' volumes": 1.14, "log10 of D, in cm²/s": {"100 °C": {"r²SCAN": -44.7, "PBEsol": -46.8, "RPBE": -41.8, "spread": 5.0}, "300 °C": {"r²SCAN": -30.8, "PBEsol": -31.8, "RPBE": -28.4, "spread": 3.4}, "400 °C": {"r²SCAN": -26.7, "PBEsol": -27.4, "RPBE": -24.5, "spread": 2.9}}}, "Si": {"set mainly, in r²SCAN at 300 °C, by the": "Si interstitial", "activation energy, eV": {"r²SCAN": 2.94, "PBEsol": 3.05, "RPBE": 2.74, "spread": "0.31 eV, or 11% of their mean size"}, "r²SCAN prefactor, cm²/s": 0.05, "r²SCAN activation volume, in atoms' volumes": 0.36, "log10 of D, in cm²/s": {"100 °C": {"r²SCAN": -41.0, "PBEsol": -42.4, "RPBE": -38.2, "spread": 4.2}, "300 °C": {"r²SCAN": -27.1, "PBEsol": -28.1, "RPBE": -25.3, "spread": 2.8}, "400 °C": {"r²SCAN": -23.3, "PBEsol": -24.1, "RPBE": -21.7, "spread": 2.4}}}, "whole formula units": {"set mainly, in r²SCAN at 300 °C, by the": "Si antisite with a vacancy", "activation energy, eV": {"r²SCAN": 3.03, "PBEsol": 3.31, "RPBE": 2.94, "spread": "0.37 eV, or 12% of their mean size"}, "r²SCAN prefactor, cm²/s": 0.0001, "r²SCAN activation volume, in atoms' volumes": 1.14, "log10 of D, in cm²/s": {"100 °C": {"r²SCAN": -44.4, "PBEsol": -46.5, "RPBE": -41.5, "spread": 5.0}, "300 °C": {"r²SCAN": -30.5, "PBEsol": -31.5, "RPBE": -28.1, "spread": 3.4}, "400 °C": {"r²SCAN": -26.4, "PBEsol": -27.1, "RPBE": -24.2, "spread": 2.9}}}}, "along b": {"each carrier's activation energy at its limiting saddle, eV": {"Rh vacancy": {"r²SCAN": 3.49, "PBEsol": 3.53, "RPBE": 3.14}, "Si vacancy": {"r²SCAN": 4.54, "PBEsol": 4.64, "RPBE": 4.13}, "Rh antisite with a vacancy": {"r²SCAN": 10.15, "PBEsol": 10.14, "RPBE": 9.26}, "Si antisite with a vacancy": {"r²SCAN": 2.81, "PBEsol": 2.93, "RPBE": 2.54}, "divacancy": {"r²SCAN": 4.96, "PBEsol": 5.03, "RPBE": 4.46}, "Rh interstitial": {"r²SCAN": 5.7, "PBEsol": 5.53, "RPBE": 5.22}, "Si interstitial": {"r²SCAN": 1.92, "PBEsol": 1.96, "RPBE": 1.81}}, "Rh": {"set mainly, in r²SCAN at 300 °C, by the": "Si antisite with a vacancy", "activation energy, eV": {"r²SCAN": 2.84, "PBEsol": 2.93, "RPBE": 2.54, "spread": "0.39 eV, or 14% of their mean size"}, "r²SCAN prefactor, cm²/s": 4e-05, "r²SCAN activation volume, in atoms' volumes": 1.11, "log10 of D, in cm²/s": {"100 °C": {"r²SCAN": -42.8, "PBEsol": -44.0, "RPBE": -38.7, "spread": 5.3}, "300 °C": {"r²SCAN": -29.4, "PBEsol": -30.2, "RPBE": -26.8, "spread": 3.4}, "400 °C": {"r²SCAN": -25.7, "PBEsol": -26.4, "RPBE": -23.5, "spread": 2.9}}}, "Si": {"set mainly, in r²SCAN at 300 °C, by the": "Si interstitial", "activation energy, eV": {"r²SCAN": 1.95, "PBEsol": 1.98, "RPBE": 1.84, "spread": "0.14 eV, or 7% of their mean size"}, "r²SCAN prefactor, cm²/s": 0.004, "r²SCAN activation volume, in atoms' volumes": 0.09, "log10 of D, in cm²/s": {"100 °C": {"r²SCAN": -28.7, "PBEsol": -29.3, "RPBE": -27.2, "spread": 2.1}, "300 °C": {"r²SCAN": -19.5, "PBEsol": -20.0, "RPBE": -18.6, "spread": 1.4}, "400 °C": {"r²SCAN": -17.0, "PBEsol": -17.5, "RPBE": -16.2, "spread": 1.3}}}, "whole formula units": {"set mainly, in r²SCAN at 300 °C, by the": "Si antisite with a vacancy", "activation energy, eV": {"r²SCAN": 2.84, "PBEsol": 2.93, "RPBE": 2.54, "spread": "0.39 eV, or 14% of their mean size"}, "r²SCAN prefactor, cm²/s": 7e-05, "r²SCAN activation volume, in atoms' volumes": 1.11, "log10 of D, in cm²/s": {"100 °C": {"r²SCAN": -42.5, "PBEsol": -43.7, "RPBE": -38.4, "spread": 5.3}, "300 °C": {"r²SCAN": -29.1, "PBEsol": -29.9, "RPBE": -26.5, "spread": 3.4}, "400 °C": {"r²SCAN": -25.4, "PBEsol": -26.1, "RPBE": -23.2, "spread": 2.9}}}}, "along c": {"each carrier's activation energy at its limiting saddle, eV": {"Rh vacancy": {"r²SCAN": 4.05, "PBEsol": 4.03, "RPBE": 3.66}, "Si vacancy": {"r²SCAN": 5.32, "PBEsol": 5.47, "RPBE": 4.87}, "Rh antisite with a vacancy": {"r²SCAN": 10.85, "PBEsol": 10.86, "RPBE": 9.92}, "Si antisite with a vacancy": {"r²SCAN": 2.94, "PBEsol": 3.08, "RPBE": 2.71}, "divacancy": {"r²SCAN": 5.55, "PBEsol": 5.66, "RPBE": 5.03}, "Rh interstitial": {"r²SCAN": 6.8, "PBEsol": 6.63, "RPBE": 6.17}, "Si interstitial": {"r²SCAN": 1.92, "PBEsol": 1.96, "RPBE": 1.81}}, "Rh": {"set mainly, in r²SCAN at 300 °C, by the": "Si antisite with a vacancy", "activation energy, eV": {"r²SCAN": 2.92, "PBEsol": 3.08, "RPBE": 2.72, "spread": "0.36 eV, or 12% of their mean size"}, "r²SCAN prefactor, cm²/s": 7e-06, "r²SCAN activation volume, in atoms' volumes": 1.2, "log10 of D, in cm²/s": {"100 °C": {"r²SCAN": -44.6, "PBEsol": -46.7, "RPBE": -41.7, "spread": 5.0}, "300 °C": {"r²SCAN": -30.8, "PBEsol": -32.3, "RPBE": -28.9, "spread": 3.4}, "400 °C": {"r²SCAN": -27.0, "PBEsol": -28.2, "RPBE": -25.4, "spread": 2.8}}}, "Si": {"set mainly, in r²SCAN at 300 °C, by the": "Si interstitial", "activation energy, eV": {"r²SCAN": 1.92, "PBEsol": 1.96, "RPBE": 1.81, "spread": "0.15 eV, or 8% of their mean size"}, "r²SCAN prefactor, cm²/s": 0.006, "r²SCAN activation volume, in atoms' volumes": 0.1, "log10 of D, in cm²/s": {"100 °C": {"r²SCAN": -28.2, "PBEsol": -28.7, "RPBE": -26.6, "spread": 2.1}, "300 °C": {"r²SCAN": -19.1, "PBEsol": -19.5, "RPBE": -18.1, "spread": 1.4}, "400 °C": {"r²SCAN": -16.6, "PBEsol": -16.9, "RPBE": -15.8, "spread": 1.1}}}, "whole formula units": {"set mainly, in r²SCAN at 300 °C, by the": "Si antisite with a vacancy", "activation energy, eV": {"r²SCAN": 2.92, "PBEsol": 3.08, "RPBE": 2.72, "spread": "0.36 eV, or 12% of their mean size"}, "r²SCAN prefactor, cm²/s": 1e-05, "r²SCAN activation volume, in atoms' volumes": 1.2, "log10 of D, in cm²/s": {"100 °C": {"r²SCAN": -44.3, "PBEsol": -46.4, "RPBE": -41.4, "spread": 5.0}, "300 °C": {"r²SCAN": -30.5, "PBEsol": -32.0, "RPBE": -28.6, "spread": 3.4}, "400 °C": {"r²SCAN": -26.7, "PBEsol": -27.9, "RPBE": -25.1, "spread": 2.8}}}}}}, "for reference, copper, calculated alike": {"set mainly, in r²SCAN at 300 °C, by the": "Cu vacancy", "activation energy, eV": {"r²SCAN": 1.96, "PBEsol": 2.07, "RPBE": 1.68, "spread": "0.39 eV, or 20% of their mean size"}, "r²SCAN prefactor, cm²/s": 0.05, "r²SCAN activation volume, in atoms' volumes": 0.83, "log10 of D, in cm²/s": {"100 °C": {"r²SCAN": -27.8, "PBEsol": -29.3, "RPBE": -24.1, "spread": 5.2}, "300 °C": {"r²SCAN": -18.6, "PBEsol": -19.5, "RPBE": -16.1, "spread": 3.4}, "400 °C": {"r²SCAN": -16.0, "PBEsol": -16.8, "RPBE": -13.9, "spread": 2.9}}}, "doubts": ["Some of these results are doubtful; see the notes after them."], "notes_on_the_results": {"doubts": ["For the Rh vacancy: The potential's search left paths untried or unsettled that might be lower.", "For the Rh antisite with a vacancy: The potential's search left paths untried or unsettled that might be lower.", "For the Si antisite with a vacancy: The potential's search left paths untried or unsettled that might be lower.", "For the divacancy: The potential's search left paths untried or unsettled that might be lower. One of its main hops, in some method, has a prefactor that is about a hundredfold or more from our hops' median. We haven't tested whether the harmonic approximation holds there, so what it carries may be far off."]}}